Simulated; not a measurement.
{"formula": "Ca4Rh8P7", "space_group": "P2_1/m", "property": "Bader charges", "method": {"name": "r²SCAN, with Bader's analysis of the density", "program": "our DFT code", "known_error": "In our tests on over 100 crystals, our DFT code's and VASP's mean charges of an element differed by 0.01 e in the median, and by about 0.3 e at most, in perchlorates, where our DFT code's match a calculation with all the electrons."}, "notes": ["Sites are numbered by element in the order of the structure's list, and are given only where an element's atoms differ by 0.05 e or more.", "A Bader charge is not an oxidation state: in a salt it's usually smaller, and in an alloy it also counts how the atoms share the space.", "Our own script averages the atoms' charges, and gives any maximum of the density on a bond between two like atoms of a non-metal or metalloid to those atoms.", "Electrons between the atoms, as in an electride, count as an atom's unless the density has a maximum there."], "values": {"mean_charges_e": {"Ca": 1.42, "Rh": -0.36, "P": -0.4}, "charges_of_unlike_sites_e": {"Rh1": -0.25, "Rh2": -0.73, "Rh3": -0.32, "Rh4": -0.28, "Rh5": -0.26, "Rh6": -0.4, "Rh7": -0.35, "Rh8": -0.28, "P1": -0.42, "P2": -0.45, "P3": -0.34, "P4": -0.34, "P5": -0.37, "P6": -0.43, "P7": -0.44}, "mean_basin_volumes_Å3": {"Ca": 12.7, "Rh": 18.2, "P": 17.5}}, "structure": {"cell": {"a": 12.522, "b": 3.945, "c": 13.052, "beta": 99.08}, "sites": [["Ca", "2e", 0.0147, 0.25, 0.2084], ["Ca", "2e", 0.6032, 0.25, 0.7092], ["Ca", "2e", 0.7139, 0.25, 0.0638], ["Ca", "2e", 0.7817, 0.25, 0.3941], ["Rh", "2e", 0.0537, 0.25, 0.4525], ["Rh", "2e", 0.1634, 0.25, 0.7741], ["Rh", "2e", 0.2279, 0.25, 0.1045], ["Rh", "2e", 0.4167, 0.25, 0.5009], ["Rh", "2e", 0.4853, 0.25, 0.9252], ["Rh", "2e", 0.5614, 0.25, 0.2247], ["Rh", "2e", 0.8399, 0.25, 0.6404], ["Rh", "2e", 0.9244, 0.25, 0.9711], ["P", "2e", 0.028, 0.25, 0.6277], ["P", "2e", 0.1104, 0.25, 0.9394], ["P", "2e", 0.2393, 0.25, 0.4241], ["P", "2e", 0.3451, 0.25, 0.7829], ["P", "2e", 0.4102, 0.25, 0.0872], ["P", "2e", 0.5534, 0.25, 0.4], ["P", "2e", 0.8119, 0.25, 0.8117]], "relaxed_in": "r²SCAN", "starting_structure": "a guess, made by putting other elements into another crystal's structure, and relaxing or resizing it with learned potentials"}, "ground_state": {"method": "r²SCAN", "program": "our DFT code", "energy_above_hull_meV_per_atom": 0, "magnetic_order": "none"}, "run_times": {"this_property": ["Our DFT code, r²SCAN single point with Bader charges (38 atoms, 144 k-points): 2.0 min on 16 vCPUs (Intel Xeon)."]}}